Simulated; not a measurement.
{"series": "Ordered monolayers: R = octadecyl; Si(110), with one H on each top Si atom; 3.19 molecules per nm²", "what_changes": "the head", "about": "These values are gathered from the members' own records, and the series may have further members that aren't given here. A pair of members is compared in the methods that have both. The methods disagree on it if two put it in opposite orders, each by more than any stated margin, and it's otherwise too close to tell if one is within that margin. Signs are counted likewise. A percentage is null where the mean size is within the margin. Agreement between methods doesn't show that they're right.", "quantities": [{"quantity": "the energy of the equation, per molecule, in eV", "methods_and_checks": ["Plane-wave PAW DFT in VASP 6.6.1, at 0 K with no vibrations. rev-vdW-DF2 relaxed the structures, and r²SCAN+rVV10, optB88-vdW and BEEF-vdW are single points on those. These calculations missed our marks against measured monolayers, as their changes of work function are off by 69 to 87%, mostly too negative, and their energies are unchecked. A second, harder search of 55 random layers found a packing over 0.1 eV lower for 3 of them, by up to 0.3 eV (16%). It moved their changes of work function, which depend strongly on the packing, by about 0.14 eV (12%) on average, and by up to 1.6 eV."], "members": [{"member": "Si–H* + R–CH=CH₂ → Si–CH₂CH₂R*", "rev-vdW-DF2": -2.84, "r²SCAN+rVV10": -2.89, "optB88-vdW": -3.44, "BEEF-vdW": -2.36}, {"member": "Si–H* + R–C≡CH → Si–CH=CHR*", "rev-vdW-DF2": -3.51, "r²SCAN+rVV10": -3.59, "optB88-vdW": -4.11, "BEEF-vdW": -3.05}], "agreement": {"margin": 0.1, "all methods": {"on_each_member's_sign": {"agree": 2, "disagree": 0}, "on_each_pair's_order": {"agree": 1, "disagree": 0}}, "r²SCAN+rVV10 against rev-vdW-DF2": {"on_each_member's_sign": {"agree": 2, "disagree": 0}, "on_each_pair's_order": {"agree": 1, "disagree": 0}, "mean_difference": -0.065, "mean_absolute_difference_as_percent_of_the_mean_size": 2.0, "mean_absolute_difference_in_changes_between_members_as_percent_of_their_mean_size": 4.5}, "optB88-vdW against rev-vdW-DF2": {"on_each_member's_sign": {"agree": 2, "disagree": 0}, "on_each_pair's_order": {"agree": 1, "disagree": 0}, "mean_difference": -0.6, "mean_absolute_difference_as_percent_of_the_mean_size": 18.9, "mean_absolute_difference_in_changes_between_members_as_percent_of_their_mean_size": 0.0}, "BEEF-vdW against rev-vdW-DF2": {"on_each_member's_sign": {"agree": 2, "disagree": 0}, "on_each_pair's_order": {"agree": 1, "disagree": 0}, "mean_difference": 0.47, "mean_absolute_difference_as_percent_of_the_mean_size": 14.8, "mean_absolute_difference_in_changes_between_members_as_percent_of_their_mean_size": 3.0}}}, {"quantity": "the change of work function, in eV", "methods_and_checks": ["Plane-wave PAW DFT in VASP 6.6.1, at 0 K with no vibrations. rev-vdW-DF2 relaxed the structures, and r²SCAN+rVV10, optB88-vdW and BEEF-vdW are single points on those. These calculations missed our marks against measured monolayers, as their changes of work function are off by 69 to 87%, mostly too negative, and their energies are unchecked. A second, harder search of 55 random layers found a packing over 0.1 eV lower for 3 of them, by up to 0.3 eV (16%). It moved their changes of work function, which depend strongly on the packing, by about 0.14 eV (12%) on average, and by up to 1.6 eV."], "members": [{"member": "Si–H* + R–CH=CH₂ → Si–CH₂CH₂R*", "rev-vdW-DF2": -0.54, "r²SCAN+rVV10": -0.55, "optB88-vdW": -0.54, "BEEF-vdW": -0.53}, {"member": "Si–H* + R–C≡CH → Si–CH=CHR*", "rev-vdW-DF2": -0.75, "r²SCAN+rVV10": -0.78, "optB88-vdW": -0.75, "BEEF-vdW": -0.74}], "agreement": {"margin": 0.3, "all methods": {"on_each_member's_sign": {"agree": 2, "disagree": 0}, "on_each_pair's_order": {"agree": 0, "disagree": 0, "too_close_to_tell": 1}}, "r²SCAN+rVV10 against rev-vdW-DF2": {"on_each_member's_sign": {"agree": 2, "disagree": 0}, "on_each_pair's_order": {"agree": 0, "disagree": 0, "too_close_to_tell": 1}, "mean_difference": -0.02, "mean_absolute_difference_as_percent_of_the_mean_size": 3.1, "mean_absolute_difference_in_changes_between_members_as_percent_of_their_mean_size": null}, "optB88-vdW against rev-vdW-DF2": {"on_each_member's_sign": {"agree": 2, "disagree": 0}, "on_each_pair's_order": {"agree": 0, "disagree": 0, "too_close_to_tell": 1}, "mean_difference": 0.0, "mean_absolute_difference_as_percent_of_the_mean_size": 0.0, "mean_absolute_difference_in_changes_between_members_as_percent_of_their_mean_size": null}, "BEEF-vdW against rev-vdW-DF2": {"on_each_member's_sign": {"agree": 2, "disagree": 0}, "on_each_pair's_order": {"agree": 0, "disagree": 0, "too_close_to_tell": 1}, "mean_difference": 0.01, "mean_absolute_difference_as_percent_of_the_mean_size": 1.6, "mean_absolute_difference_in_changes_between_members_as_percent_of_their_mean_size": null}}}]}